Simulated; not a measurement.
{"series": "Cu in conducting carbides, between the sites", "what_changes": "the host", "about": "These values are gathered from the members' own records, and the series may have further members that aren't given here. A pair of members is compared in the methods that have both. The methods disagree on it if two put it in opposite orders, each by more than any stated margin, and it's otherwise too close to tell if one is within that margin. Signs are counted likewise. A percentage is null where the mean size is within the margin. Agreement between methods doesn't show that they're right.", "quantities": [{"quantity": "the solution energy from the guest's element, in eV", "methods_and_checks": [{"for": ["TiC", "Ti₂AlC", "Ti₃SiC₂", "V₂AlC", "ZrC", "NbC", "Mo₂C", "hexagonal MoC", "HfC", "TaC", "Ta₂AlC", "Ta₂C", "WC", "W₂C"], "about": "Calculated in the DFT code at 0 K, at r²SCAN's structures, which began from a learned potential's search. The other methods are single points. These solution energies haven't been checked against measurements."}, {"for": ["VC"], "about": "The other methods are single points. These solution energies haven't been checked against measurements."}], "members": [{"member": "TiC", "note": "In its lowest form the guest has taken a host atom's site, and pushed that atom out.", "r²SCAN": 5.72, "PBEsol": 5.37, "RPBE": 5.29, "optB86b-vdW": 5.52}, {"member": "Ti₂AlC", "r²SCAN": 0.25, "PBEsol": 0.31, "RPBE": 0.35, "optB86b-vdW": 0.3}, {"member": "Ti₃SiC₂", "r²SCAN": 0.68, "PBEsol": 0.73, "RPBE": 0.78, "optB86b-vdW": 0.84}, {"member": "VC"}, {"member": "V₂AlC", "r²SCAN": 2.09, "PBEsol": 2.08, "RPBE": 2.06, "optB86b-vdW": 2.01}, {"member": "ZrC", "r²SCAN": 4.82, "PBEsol": 4.93, "RPBE": 4.96, "optB86b-vdW": 4.99}, {"member": "NbC", "note": "Its own record lists a doubt.", "r²SCAN": 5.37, "PBEsol": 5.53, "RPBE": 5.53, "optB86b-vdW": 5.55}, {"member": "Mo₂C", "r²SCAN": 3.86, "PBEsol": 3.87, "RPBE": 3.94, "optB86b-vdW": 3.77}, {"member": "hexagonal MoC", "r²SCAN": 5.83, "PBEsol": 5.82, "RPBE": 5.91, "optB86b-vdW": 5.86}, {"member": "HfC", "r²SCAN": 5.46, "PBEsol": 5.54, "RPBE": 5.51, "optB86b-vdW": 5.58}, {"member": "TaC", "r²SCAN": 6.32, "PBEsol": 6.37, "RPBE": 6.43, "optB86b-vdW": 6.4}, {"member": "Ta₂AlC", "r²SCAN": 0.7, "PBEsol": 0.69, "RPBE": 0.81, "optB86b-vdW": 0.71}, {"member": "Ta₂C", "r²SCAN": 4.3, "PBEsol": 4.04, "RPBE": 4.19, "optB86b-vdW": 4.1}, {"member": "WC", "r²SCAN": 6.38, "PBEsol": 6.34, "RPBE": 6.44, "optB86b-vdW": 6.41}, {"member": "W₂C", "r²SCAN": 3.37, "PBEsol": 3.28, "RPBE": 3.46, "optB86b-vdW": 3.18}]}, {"quantity": "the migration barrier as an interstitial, along the easiest direction, in eV", "methods_and_checks": [{"for": ["TiC", "Ti₂AlC", "Ti₃SiC₂", "V₂AlC", "ZrC", "NbC", "Mo₂C", "hexagonal MoC", "HfC", "TaC", "Ta₂AlC", "Ta₂C", "WC", "W₂C"], "about": "Calculated in the DFT code at 0 K, at r²SCAN's structures, which began from a learned potential's search. The other methods are single points. Interstitials' barriers in compounds haven't been checked against measurements."}, {"for": ["VC"], "about": "The other methods are single points. Interstitials' barriers in compounds haven't been checked against measurements."}], "members": [{"member": "TiC", "note": "In its lowest form the guest has taken a host atom's site, and pushed that atom out.", "r²SCAN": 1.75, "PBEsol": 2.24, "RPBE": 2.08, "optB86b-vdW": 2.02}, {"member": "Ti₂AlC", "r²SCAN": 0.64, "PBEsol": 0.63, "RPBE": 0.56, "optB86b-vdW": 0.6}, {"member": "Ti₃SiC₂", "r²SCAN": 0.38, "PBEsol": 0.44, "RPBE": 0.35, "optB86b-vdW": 0.4}, {"member": "VC"}, {"member": "V₂AlC", "r²SCAN": 0.75, "PBEsol": 0.72, "RPBE": 0.63, "optB86b-vdW": 0.68}, {"member": "ZrC", "r²SCAN": 1.29, "PBEsol": 1.34, "RPBE": 1.22, "optB86b-vdW": 1.27}, {"member": "NbC", "note": "Its own record lists a doubt.", "r²SCAN": 2.34, "PBEsol": 2.46, "RPBE": 2.26, "optB86b-vdW": 2.33}, {"member": "Mo₂C", "r²SCAN": 1.58, "PBEsol": 1.61, "RPBE": 1.48, "optB86b-vdW": 1.53}, {"member": "hexagonal MoC", "r²SCAN": 2.85, "PBEsol": 2.57, "RPBE": 2.49, "optB86b-vdW": 2.59}, {"member": "HfC", "r²SCAN": 1.49, "PBEsol": 1.51, "RPBE": 1.39, "optB86b-vdW": 1.43}, {"member": "TaC", "r²SCAN": 2.39, "PBEsol": 2.49, "RPBE": 2.28, "optB86b-vdW": 2.36}, {"member": "Ta₂AlC", "r²SCAN": 0.91, "PBEsol": 0.88, "RPBE": 0.78, "optB86b-vdW": 0.84}, {"member": "Ta₂C", "r²SCAN": 3.2, "PBEsol": 3.29, "RPBE": 3.15, "optB86b-vdW": 3.17}, {"member": "WC", "r²SCAN": 3.95, "PBEsol": 3.59, "RPBE": 3.54, "optB86b-vdW": 3.6}, {"member": "W₂C", "r²SCAN": 1.87, "PBEsol": 1.94, "RPBE": 1.78, "optB86b-vdW": 1.86}]}]}